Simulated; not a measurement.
{"material": "P6₃/mmc Mo₂GaC(10-10) on Pnma YF₃(010)", "family": "metals on semiconductors and insulators", "design": {"substrate": "YF3", "film": "Mo2GaC", "fit": 1}, "method": "One abrupt interface between two stoichiometric slabs in vacuum, at 0 K, with the film strained to the substrate. Indices are on the axes of each space group's standard setting. Each crystal was relaxed beforehand in r²SCAN+rVV10 in VASP. The learned potential PET-MAD ranked its faces and endings, and with D3 chose the arrangement, and but for magnetic metals and some other magnets set the film's thinning and inner displacements and each slab's far face, which DFT holds as they are. r²SCAN+rVV10 in our DFT code (PAW, 480 eV, dipole correction) relaxed up to 6 Å on each side of the interface, and the same atoms of each slab alone, for up to three pairs of endings. The values are those of the pair with the highest work of separation less the cost of its two cuts, which is the potential's less what the bare slabs gain in DFT. Band edges are those of the unstrained bulk crystals in HSE06, plus any spin–orbit shift from r²SCAN in VASP, lined up by the atoms' potentials in each slab's middle, and followed to the interface along any field there.", "check_against_measurements": {"summary": "The barriers were compared with published measurements on 249 pairs, whatever face was measured and with a pair's two barriers related by its measured gap, and were 0.45 eV off for electrons and 0.53 for holes (root mean square), with the largest misses on wide gaps. Their differences between two substrates under one metal beat predicting none, though for electrons only narrowly without the gaps of over 5 eV, but those between two metals on one substrate didn't: they were 0.44 eV off against 0.38, though 70% of those measured at 0.2 eV or more had the right sign. The works were compared with those of 62 pairs, mostly from liquid drops on ceramics or glass and then raised by 28% (the median by which the solid metals' calculated surface energies exceed their liquids' measured surface tensions), and were 0.76 J/m² too high on average, most of all on nitrides, SiC and diamond, and their differences were worse than predicting none (1.04 against 0.54 J/m²). The dipole is unchecked. Where two metals' barriers were calculated to differ by 0.65 eV or more, the measured difference was typically a third of that, so a ranking of metals is the calculation's, and may not hold in real contacts. The 25 electron barriers that were calculated at 0.6 eV or less, with 1.5 eV or more for holes, were 0.5 eV too low on average. About a fifth of the library was added after this comparison: most of its magnets, ordered alloys and semimetals, every crystal of over 24 atoms, and those with Pr, Nd or a noble gas. Eleven electron barriers with those metals, seven of them Cr's, were then 0.77 eV off, or 0.43 without Cr on BN, which was 2.2 eV too low. Three more were stopped unfinished.", "properties": {"electron barrier": {"bar": "missed, with an error in a change of substrate of 0.63 eV, against a bar of 0.40 and 1.31 for predicting no change", "least_change_taken_as_resolved": "0.65 eV"}, "hole barrier": {"bar": "missed, with an error in a change of substrate of 0.80 eV, against a bar of 0.40 and 1.71 for predicting no change", "least_change_taken_as_resolved": "0.8 eV"}}, "failed": {"a barrier's change between two metals on one substrate": "an error of 0.44 eV, against a bar of 0.40 and 0.38 for predicting no change", "work of separation": "an error in a change of 1.04 J/m², against a bar of 0.45 and 0.54 for predicting no change"}}, "known_limit": "Against measurements of liquid metals on crystals with a gap, this method's works of separation did worse than predicting no change. They are those of ideal, clean faces, and can be many times the measured ones, above all on diamond, SiC and nitrides.", "warnings": ["Nothing tests how far the two crystals would react in time, or whether this interface could be grown. Other faces, endings or oxygen contents can give very different values."], "substrate": {"formula": "YF3", "space_group": "Pnma", "lattice_lengths_A": [6.37, 6.835, 4.34], "face": "(010)", "cells_in_the_ending": 1, "outer_planes_before_relaxing": "F₂, Y₂F₂ at 1.3 Å, F₂ at 2.6 Å", "on_the_relaxed_bare_face": "each element's outermost atom lies at a depth of 0.0 Å for F and 1.3 Å for Y", "hse06_gap_eV": 10.31, "r2scan_rvv10_gap_without_spin_orbit_coupling_eV": 8.72, "spin_orbit_coupling_included": true, "bare_ionisation_energy_eV": 10.79, "bare_electron_affinity_eV": 0.48}, "film": {"formula": "Mo2GaC", "space_group": "P6_3/mmc", "lattice_lengths_A": [3.046, 3.046, 13.104], "face": "(10-10)", "cells_in_the_ending": 1, "outer_planes_before_relaxing": "Ga, Mo₂ at 0.9 Å, C₂ at 1.8 Å, Mo₂Ga at 2.6 Å", "on_the_relaxed_bare_face": "each element's outermost atom lies at a depth of 0.0 Å for Ga, 0.9 Å for Mo and 1.4 Å for C", "note": "The lattice lengths are the unstrained crystal's, and the bare levels the strained film's.", "bare_work_function_eV": 4.21}, "fit": "2 cells of Mo₂GaC(10-10) on 3 of YF₃(010), with [1-210] along [100], in 82.9 Å² and 224 atoms; the film is strained by +4.5% and −0.7% in the plane and −1.2% along its normal", "values": {"electron_barrier_eV": 2.98, "hole_barrier_eV": 7.33, "work_of_separation_J_per_m2": 0.51, "shortest_distance_across_A": 2.26, "interface_dipole_eV": 0.76}, "standard_errors": {}, "definitions": {"electron_barrier_eV": "The substrate's conduction edge less the Fermi level.", "hole_barrier_eV": "The Fermi level less the substrate's valence edge.", "work_of_separation_J_per_m2": "The energy to part the interface into two relaxed slabs, with the film still strained.", "shortest_distance_across_A": "The shortest distance between an atom of the substrate and one of the film.", "interface_dipole_eV": "How far joining raises the film's levels against the substrate's, from where a common vacuum level puts them."}, "search": ["the learned potential PET-MAD, with D3's dispersion, relaxed 32 placings, and has a work of separation of 0.74 J/m² for this one", "YF₃ ends, before relaxing and in one cell of its face, in F₂, Y₂F₂ at 1.3 Å, F₂ at 2.6 Å", "Mo₂GaC ends, before relaxing and in one cell of its face, in Ga, Mo₂ at 0.9 Å, C₂ at 1.8 Å, Mo₂Ga at 2.6 Å"], "other_endings": [], "bonding": "shortest distance across 2.26 Å (Mo–F, the film's atom first); contacts within 1.17 times their covalent radii and 0.7 Å of both atoms' shortest: Mo–F 4.8 per nm² at 2.26–2.32 Å, Ga–Y 2.4 per nm² at 3.25 Å", "structure": {"cell_A": [[0.0, 6.37, 0.0], [-13.019, 0.0, 0.0], [0.0, 0.0, 48.0]], "symbols": "F F Y Y F F F F F F Y Y F F F F F F Y Y F F F F F F Y Y F F F F F F Y Y F F F F F F Y Y F F F F F F Y Y F F F F F F Y Y F F F F F F Y Y F F F F F F Y Y F F F F F F Y Y F F F F F F Y Y F F F F F F Y Y F F F F F F Y Y F F F F F F Y Y F F F F F F Y Y F F F F F F Y Y F F F F F F Y Y F F F F Ga Mo Mo C C Mo Mo Ga Mo Mo Ga C C Mo Mo Ga Mo Mo Ga C C Mo Mo Ga Mo Mo Ga C C Mo Mo Ga Mo Mo Ga C C Mo Mo Ga Ga Mo Mo C C Mo Mo Ga Mo Mo Ga C C Mo Mo Ga Mo Mo Ga C C Mo Mo Ga Mo Mo Ga C C Mo Mo Ga Mo Mo Ga C C Mo Mo Ga", "substrate_atoms": 144, "positions_from_the_learned_potential_A": [[-5.91, 4.19, 6.79], [-4.94, 1.01, 6.79], [-4.68, 5.56, 8.05], [-6.17, 2.38, 8.05], [-8.23, 3.32, 8.01], [-6.95, 0.13, 8.01], [-4.89, 1.05, 9.37], [-5.96, 4.24, 9.37], [-8.16, 5.33, 10.2], [-7.03, 2.14, 10.2], [-8.41, 0.84, 11.5], [-6.79, 4.02, 11.5], [-4.71, 3.05, 11.51], [-6.14, 6.23, 11.51], [-7.02, 2.13, 12.78], [-8.17, 5.31, 12.78], [-6.0, 4.24, 13.65], [-4.85, 1.06, 13.65], [-4.61, 5.54, 14.92], [-6.24, 2.35, 14.92], [-8.31, 3.32, 14.92], [-6.88, 0.13, 14.92], [-4.85, 1.06, 16.2], [-6.0, 4.24, 16.2], [-8.17, 5.31, 17.06], [-7.02, 2.13, 17.06], [-8.41, 0.83, 18.34], [-6.78, 4.02, 18.34], [-4.71, 3.05, 18.34], [-6.14, 6.24, 18.34], [-7.02, 2.13, 19.62], [-8.17, 5.31, 19.62], [-6.0, 4.24, 20.48], [-4.85, 1.06, 20.48], [-4.61, 5.52, 21.73], [-6.25, 2.35, 21.73], [-8.32, 3.31, 21.78], [-6.87, 0.12, 21.78], [-4.86, 1.05, 23.04], [-6.0, 4.22, 23.08], [-8.18, 5.28, 23.93], [-7.02, 2.1, 23.93], [-8.33, 0.79, 25.22], [-6.86, 3.97, 25.22], [-4.78, 3.11, 25.26], [-6.12, 6.21, 25.24], [-7.08, 2.14, 26.5], [-8.1, 5.33, 26.51], [-1.57, 4.19, 6.79], [-0.6, 1.01, 6.79], [-0.34, 5.56, 8.05], [-1.83, 2.38, 8.05], [-3.89, 3.32, 8.01], [-2.61, 0.13, 8.01], [-0.55, 1.05, 9.37], [-1.62, 4.24, 9.37], [-3.82, 5.33, 10.2], [-2.69, 2.14, 10.2], [-4.07, 0.84, 11.5], [-2.45, 4.02, 11.5], [-0.37, 3.05, 11.51], [-1.8, 6.23, 11.51], [-2.68, 2.13, 12.78], [-3.83, 5.31, 12.78], [-1.66, 4.24, 13.65], [-0.51, 1.06, 13.65], [-0.27, 5.54, 14.92], [-1.9, 2.35, 14.92], [-3.97, 3.32, 14.92], [-2.54, 0.13, 14.92], [-0.51, 1.06, 16.2], [-1.66, 4.24, 16.2], [-3.83, 5.31, 17.06], [-2.68, 2.13, 17.06], [-4.07, 0.83, 18.34], [-2.44, 4.02, 18.34], [-0.37, 3.05, 18.34], [-1.8, 6.24, 18.34], [-2.68, 2.13, 19.62], [-3.83, 5.31, 19.62], [-1.66, 4.24, 20.48], [-0.51, 1.06, 20.48], [-0.27, 5.53, 21.74], [-1.9, 2.34, 21.74], [-3.97, 3.32, 21.79], [-2.54, 0.13, 21.79], [-0.52, 1.05, 23.08], [-1.65, 4.23, 23.08], [-3.81, 5.34, 23.93], [-2.72, 2.14, 23.93], [-4.13, 0.85, 25.13], [-2.49, 4.04, 25.19], [-0.44, 3.04, 25.27], [-1.72, 6.22, 25.27], [-2.88, 2.13, 26.45], [-3.83, 5.41, 26.48], [-10.25, 4.19, 6.79], [-9.28, 1.01, 6.79], [-9.02, 5.56, 8.05], [-10.51, 2.38, 8.05], [-12.57, 3.32, 8.01], [-11.29, 0.13, 8.01], [-9.23, 1.05, 9.37], [-10.3, 4.24, 9.37], [-12.5, 5.33, 10.2], [-11.37, 2.14, 10.2], [-12.75, 0.84, 11.5], [-11.13, 4.02, 11.5], [-9.05, 3.05, 11.51], [-10.48, 6.23, 11.51], [-11.36, 2.13, 12.78], [-12.51, 5.31, 12.78], [-10.34, 4.24, 13.65], [-9.19, 1.06, 13.65], [-8.95, 5.54, 14.92], [-10.58, 2.35, 14.92], [-12.65, 3.32, 14.92], [-11.22, 0.13, 14.92], [-9.19, 1.06, 16.2], [-10.34, 4.24, 16.2], [-12.51, 5.31, 17.06], [-11.36, 2.13, 17.06], [-12.75, 0.83, 18.34], [-11.12, 4.02, 18.34], [-9.05, 3.05, 18.34], [-10.48, 6.24, 18.34], [-11.36, 2.13, 19.62], [-12.51, 5.31, 19.62], [-10.34, 4.24, 20.48], [-9.19, 1.06, 20.48], [-8.94, 5.53, 21.73], [-10.58, 2.33, 21.73], [-12.65, 3.31, 21.79], [-11.22, 0.13, 21.79], [-9.18, 1.04, 23.08], [-10.33, 4.23, 23.04], [-12.47, 5.32, 23.93], [-11.38, 2.15, 23.93], [-12.7, 0.85, 25.19], [-11.07, 4.03, 25.13], [-9.07, 3.03, 25.26], [-10.41, 6.28, 25.26], [-11.36, 2.23, 26.49], [-12.31, 5.31, 26.45], [-7.6, 0.61, 41.21], [-9.51, 5.4, 40.15], [-5.68, 5.39, 40.15], [-4.35, 0.62, 39.74], [-10.84, 0.62, 39.74], [-11.9, 5.39, 38.79], [-3.29, 5.4, 38.79], [-7.6, 5.4, 38.41], [-9.74, 3.8, 37.8], [-5.45, 3.81, 37.79], [-1.09, 3.82, 38.23], [-4.22, 5.4, 37.01], [-10.97, 5.4, 37.02], [-12.07, 0.62, 36.1], [-3.12, 0.62, 36.11], [-7.6, 0.62, 36.04], [-9.71, 5.4, 35.25], [-5.49, 5.39, 35.26], [-1.09, 5.4, 35.31], [-4.34, 0.62, 34.4], [-10.85, 0.62, 34.4], [-12.0, 5.39, 33.55], [-3.19, 5.41, 33.55], [-7.6, 5.4, 33.5], [-9.66, 3.8, 32.7], [-5.53, 3.81, 32.7], [-1.09, 3.81, 32.79], [-4.44, 5.4, 31.77], [-10.74, 5.4, 31.79], [-11.94, 0.62, 30.93], [-3.26, 0.63, 30.94], [-7.6, 0.63, 30.76], [-9.71, 5.4, 30.05], [-5.49, 5.4, 30.06], [-1.09, 5.4, 30.44], [-4.53, 3.81, 29.04], [-10.67, 3.8, 29.04], [-11.98, 5.39, 28.63], [-3.19, 5.39, 28.6], [-1.09, 3.81, 28.29], [-7.6, 3.8, 41.21], [-9.51, 2.21, 40.15], [-5.68, 2.21, 40.15], [-4.35, 3.8, 39.74], [-10.84, 3.8, 39.74], [-11.9, 2.21, 38.79], [-3.29, 2.21, 38.79], [-7.6, 2.21, 38.41], [-9.74, 0.62, 37.8], [-5.45, 0.62, 37.79], [-1.09, 0.63, 38.23], [-4.22, 2.21, 37.01], [-10.97, 2.21, 37.02], [-12.07, 3.8, 36.1], [-3.12, 3.81, 36.11], [-7.6, 3.81, 36.04], [-9.71, 2.22, 35.25], [-5.49, 2.2, 35.26], [-1.09, 2.22, 35.31], [-4.34, 3.81, 34.4], [-10.85, 3.81, 34.4], [-12.0, 2.21, 33.55], [-3.19, 2.22, 33.55], [-7.6, 2.21, 33.5], [-9.66, 0.62, 32.7], [-5.53, 0.62, 32.7], [-1.09, 0.62, 32.8], [-4.45, 2.22, 31.78], [-10.75, 2.21, 31.77], [-11.94, 3.81, 30.93], [-3.25, 3.8, 30.93], [-7.6, 3.82, 30.77], [-9.7, 2.22, 30.06], [-5.48, 2.21, 30.05], [-1.08, 2.21, 30.44], [-4.52, 0.62, 29.04], [-10.66, 0.63, 29.05], [-12.0, 2.21, 28.6], [-3.22, 2.21, 28.62], [-1.09, 0.63, 28.29]], "relaxed_positions_A": [[-5.91, 4.19, 6.79], [-4.94, 1.01, 6.79], [-4.68, 5.56, 8.05], [-6.17, 2.38, 8.05], [-8.23, 3.32, 8.01], [-6.95, 0.13, 8.01], [-4.89, 1.05, 9.37], [-5.96, 4.24, 9.37], [-8.16, 5.33, 10.2], [-7.03, 2.14, 10.2], [-8.41, 0.84, 11.5], [-6.79, 4.02, 11.5], [-4.71, 3.05, 11.51], [-6.14, 6.23, 11.51], [-7.02, 2.13, 12.78], [-8.17, 5.31, 12.78], [-6.0, 4.24, 13.65], [-4.85, 1.06, 13.65], [-4.61, 5.54, 14.92], [-6.24, 2.35, 14.92], [-8.31, 3.32, 14.92], [-6.88, 0.13, 14.92], [-4.85, 1.06, 16.2], [-6.0, 4.24, 16.2], [-8.17, 5.31, 17.06], [-7.02, 2.13, 17.06], [-8.41, 0.83, 18.34], [-6.78, 4.02, 18.34], [-4.71, 3.05, 18.34], [-6.14, 6.24, 18.34], [-7.02, 2.13, 19.62], [-8.17, 5.31, 19.62], [-6.0, 4.24, 20.48], [-4.85, 1.06, 20.48], [-4.62, 5.53, 21.75], [-6.24, 2.36, 21.75], [-8.31, 3.32, 21.75], [-6.88, 0.14, 21.75], [-4.86, 1.06, 23.02], [-6.0, 4.24, 23.04], [-8.16, 5.3, 23.87], [-7.03, 2.11, 23.87], [-8.32, 0.79, 25.2], [-6.87, 3.98, 25.2], [-4.81, 3.1, 25.15], [-6.12, 6.22, 25.19], [-7.06, 2.14, 26.43], [-8.14, 5.33, 26.43], [-1.57, 4.19, 6.79], [-0.6, 1.01, 6.79], [-0.34, 5.56, 8.05], [-1.83, 2.38, 8.05], [-3.89, 3.32, 8.01], [-2.61, 0.13, 8.01], [-0.55, 1.05, 9.37], [-1.62, 4.24, 9.37], [-3.82, 5.33, 10.2], [-2.69, 2.14, 10.2], [-4.07, 0.84, 11.5], [-2.45, 4.02, 11.5], [-0.37, 3.05, 11.51], [-1.8, 6.23, 11.51], [-2.68, 2.13, 12.78], [-3.83, 5.31, 12.78], [-1.66, 4.24, 13.65], [-0.51, 1.06, 13.65], [-0.27, 5.54, 14.92], [-1.9, 2.35, 14.92], [-3.97, 3.32, 14.92], [-2.54, 0.13, 14.92], [-0.51, 1.06, 16.2], [-1.66, 4.24, 16.2], [-3.83, 5.31, 17.06], [-2.68, 2.13, 17.06], [-4.07, 0.83, 18.34], [-2.44, 4.02, 18.34], [-0.37, 3.05, 18.34], [-1.8, 6.24, 18.34], [-2.68, 2.13, 19.62], [-3.83, 5.31, 19.62], [-1.66, 4.24, 20.48], [-0.51, 1.06, 20.48], [-0.28, 5.54, 21.78], [-1.89, 2.36, 21.78], [-3.96, 3.33, 21.76], [-2.54, 0.14, 21.76], [-0.52, 1.06, 23.07], [-1.65, 4.24, 23.07], [-3.81, 5.33, 23.9], [-2.72, 2.15, 23.92], [-4.12, 0.83, 25.13], [-2.51, 4.04, 25.23], [-0.43, 3.06, 25.22], [-1.74, 6.25, 25.22], [-3.01, 2.16, 26.44], [-3.89, 5.39, 26.46], [-10.25, 4.19, 6.79], [-9.28, 1.01, 6.79], [-9.02, 5.56, 8.05], [-10.51, 2.38, 8.05], [-12.57, 3.32, 8.01], [-11.29, 0.13, 8.01], [-9.23, 1.05, 9.37], [-10.3, 4.24, 9.37], [-12.5, 5.33, 10.2], [-11.37, 2.14, 10.2], [-12.75, 0.84, 11.5], [-11.13, 4.02, 11.5], [-9.05, 3.05, 11.51], [-10.48, 6.23, 11.51], [-11.36, 2.13, 12.78], [-12.51, 5.31, 12.78], [-10.34, 4.24, 13.65], [-9.19, 1.06, 13.65], [-8.95, 5.54, 14.92], [-10.58, 2.35, 14.92], [-12.65, 3.32, 14.92], [-11.22, 0.13, 14.92], [-9.19, 1.06, 16.2], [-10.34, 4.24, 16.2], [-12.51, 5.31, 17.06], [-11.36, 2.13, 17.06], [-12.75, 0.83, 18.34], [-11.12, 4.02, 18.34], [-9.05, 3.05, 18.34], [-10.48, 6.24, 18.34], [-11.36, 2.13, 19.62], [-12.51, 5.31, 19.62], [-10.34, 4.24, 20.48], [-9.19, 1.06, 20.48], [-8.95, 5.55, 21.75], [-10.57, 2.35, 21.75], [-12.65, 3.33, 21.77], [-11.22, 0.14, 21.76], [-9.18, 1.06, 23.04], [-10.33, 4.24, 23.02], [-12.47, 5.33, 23.92], [-11.39, 2.15, 23.89], [-12.68, 0.85, 25.23], [-11.07, 4.02, 25.13], [-9.07, 3.04, 25.19], [-10.38, 6.29, 25.15], [-11.3, 2.21, 26.46], [-12.18, 5.35, 26.44], [-7.59, 0.57, 41.28], [-9.51, 5.35, 40.22], [-5.68, 5.35, 40.21], [-4.35, 0.57, 39.8], [-10.84, 0.57, 39.8], [-11.9, 5.35, 38.85], [-3.29, 5.35, 38.85], [-7.6, 5.35, 38.47], [-9.74, 3.76, 37.86], [-5.45, 3.76, 37.86], [-1.09, 3.77, 38.29], [-4.22, 5.35, 37.08], [-10.97, 5.35, 37.08], [-12.06, 0.57, 36.17], [-3.12, 0.57, 36.17], [-7.59, 0.57, 36.1], [-9.7, 5.36, 35.32], [-5.49, 5.34, 35.32], [-1.08, 5.36, 35.37], [-4.34, 0.57, 34.46], [-10.85, 0.57, 34.46], [-12.0, 5.34, 33.61], [-3.19, 5.36, 33.61], [-7.59, 5.35, 33.57], [-9.64, 3.75, 32.77], [-5.54, 3.76, 32.77], [-1.09, 3.76, 32.77], [-4.46, 5.35, 31.83], [-10.73, 5.35, 31.86], [-11.92, 0.58, 31.01], [-3.26, 0.56, 31.01], [-7.59, 0.57, 30.8], [-9.74, 5.35, 30.12], [-5.46, 5.35, 30.1], [-1.08, 5.35, 30.4], [-4.44, 3.77, 29.14], [-10.77, 3.75, 29.15], [-12.08, 5.36, 28.7], [-3.09, 5.35, 28.64], [-1.06, 3.77, 28.13], [-7.59, 3.75, 41.28], [-9.51, 2.16, 40.22], [-5.68, 2.16, 40.21], [-4.35, 3.76, 39.8], [-10.84, 3.76, 39.8], [-11.9, 2.16, 38.85], [-3.29, 2.17, 38.85], [-7.6, 2.17, 38.47], [-9.74, 0.57, 37.86], [-5.45, 0.57, 37.86], [-1.09, 0.59, 38.29], [-4.22, 2.17, 37.08], [-10.97, 2.17, 37.08], [-12.06, 3.76, 36.17], [-3.12, 3.76, 36.17], [-7.59, 3.76, 36.1], [-9.7, 2.17, 35.32], [-5.49, 2.16, 35.32], [-1.08, 2.17, 35.37], [-4.34, 3.76, 34.46], [-10.85, 3.76, 34.46], [-12.0, 2.16, 33.61], [-3.19, 2.17, 33.61], [-7.59, 2.17, 33.57], [-9.64, 0.58, 32.77], [-5.54, 0.57, 32.77], [-1.08, 0.57, 32.77], [-4.46, 2.17, 31.86], [-10.73, 2.16, 31.83], [-11.93, 3.74, 31.01], [-3.26, 3.77, 31.01], [-7.59, 3.76, 30.8], [-9.73, 2.17, 30.1], [-5.45, 2.17, 30.12], [-1.08, 2.17, 30.4], [-4.42, 0.57, 29.15], [-10.75, 0.58, 29.14], [-12.1, 2.16, 28.64], [-3.1, 2.17, 28.7], [-1.1, 0.59, 28.13]], "largest_force_eV_per_A": 0.044}, "run_times": ["structure search with the learned potential PET-MAD and D3 (224 atoms): 410 s on 16 vCPUs (AMD EPYC).", "r²SCAN+rVV10 potentials and edges of a bulk crystal in our DFT code (16 atoms): 5 s on 16 vCPUs (AMD EPYC).", "HSE06 band edges of a bulk crystal in our DFT code (16 atoms): 9 s on 16 vCPUs (Intel Xeon).", "r²SCAN+rVV10 relaxation of a slab in our DFT code, 3 runs (80 to 224 atoms): 128 to 2,214 s each on 16 vCPUs (AMD EPYC).", "r²SCAN+rVV10 single point of a slab in our DFT code (224 atoms): 544 s on 60 vCPUs (Intel Xeon).", "r²SCAN+rVV10 single point of a slab in our DFT code, 2 runs (80 to 144 atoms): 100 to 485 s each on 16 vCPUs (AMD EPYC)."]}